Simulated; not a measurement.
{"series": "On fluorinated bixbyite Y₂O₃(111), with 3.1 F per nm², one Y atom takes one PMe₃ after another", "what_changes": "their number", "about": "These values are gathered from the members' own records, and the series may have further members that aren't given here. A pair of members is compared in the methods that have both. The methods disagree on it if two put it in opposite orders, each by more than any stated margin, and it's otherwise too close to tell if one is within that margin. Signs are counted likewise. A percentage is null where the mean size is within the margin. Agreement between methods doesn't show that they're right.", "quantities": [{"quantity": "the energy of the whole removal from this site, in eV", "methods_and_checks": ["A model of a step in thermal atomic layer etching. Materials and reagents are varied systematically, so this pair needn't be a known or workable etch. Each value is the energy of its equation's right side less the left, so a large positive one is a very unfavourable step. What isn't in square brackets is a gas. Each gas is the one written molecule, though some would condense or form dimers, as those of Al and Ga do strongly. Plane-wave PAW DFT, with no zero-point terms. Learned potentials proposed the structures, r²SCAN+rVV10 converged them, and any other method is a single point on those. RPBE has no dispersion term, so can put a state that dispersion binds, as it does a large adsorbed molecule, far too high. This sort of step hasn't been checked against measurements on surfaces. With two or more ligands on the atom, one search alone can miss a far lower form. "], "members": [{"member": "1", "note": "[surface] + PMe₃ → [vacancy] + YF₃(PMe₃).", "r²SCAN+rVV10": 7.32, "HSE06-D3(BJ)": 7.05, "rev-vdW-DF2": 6.5, "RPBE": 4.88, "ωB97M-V": 7.67}, {"member": "2", "note": "[surface] + 2 PMe₃ → [vacancy] + YF₃(PMe₃)₂.", "r²SCAN+rVV10": 6.43, "HSE06-D3(BJ)": 6.19, "rev-vdW-DF2": 5.73, "RPBE": 4.41, "ωB97M-V": 6.83}], "agreement": {"margin": 0.03, "all methods but RPBE": {"on_each_member's_sign": {"agree": 2, "disagree": 0}, "on_each_pair's_order": {"agree": 1, "disagree": 0}}, "all methods": {"on_each_member's_sign": {"agree": 2, "disagree": 0}, "on_each_pair's_order": {"agree": 1, "disagree": 0}}, "HSE06-D3(BJ) against r²SCAN+rVV10": {"on_each_member's_sign": {"agree": 2, "disagree": 0}, "on_each_pair's_order": {"agree": 1, "disagree": 0}, "mean_difference": -0.255, "mean_absolute_difference_as_percent_of_the_mean_size": 3.7, "mean_absolute_difference_in_changes_between_members_as_percent_of_their_mean_size": 3.4}, "rev-vdW-DF2 against r²SCAN+rVV10": {"on_each_member's_sign": {"agree": 2, "disagree": 0}, "on_each_pair's_order": {"agree": 1, "disagree": 0}, "mean_difference": -0.76, "mean_absolute_difference_as_percent_of_the_mean_size": 11.1, "mean_absolute_difference_in_changes_between_members_as_percent_of_their_mean_size": 13.5}, "ωB97M-V against r²SCAN+rVV10": {"on_each_member's_sign": {"agree": 2, "disagree": 0}, "on_each_pair's_order": {"agree": 1, "disagree": 0}, "mean_difference": 0.375, "mean_absolute_difference_as_percent_of_the_mean_size": 5.5, "mean_absolute_difference_in_changes_between_members_as_percent_of_their_mean_size": 5.6}, "RPBE against r²SCAN+rVV10": {"on_each_member's_sign": {"agree": 2, "disagree": 0}, "on_each_pair's_order": {"agree": 1, "disagree": 0}, "mean_difference": -2.23, "mean_absolute_difference_as_percent_of_the_mean_size": 32.4, "mean_absolute_difference_in_changes_between_members_as_percent_of_their_mean_size": 47.2}}}]}